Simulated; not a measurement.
{"series": "The Σ51 (551)[1-10] symmetric tilt boundary in CsCl type crystals", "what_changes": "the crystal", "about": "These values are gathered from the members' own records, and the series may have further members that aren't given here. A pair of members is compared in the methods that have both. The methods disagree on it if two put it in opposite orders, each by more than any stated margin, and it's otherwise too close to tell if one is within that margin. Signs are counted likewise. A percentage is null where the mean size is within the margin. Agreement between methods doesn't show that they're right.", "quantities": [{"quantity": "the boundary's energy, in J/m²", "methods_and_checks": [{"for": ["CoAl"], "about": "DFT at 0 K in the DFT code, on the lowest form that a search with potentials found, but for any that was set aside. The boundary has the crystal's own composition. The parted faces keep the boundary's repeat, with no larger reconstruction, and may keep part of the boundary. A larger repeat or a further search may find a weaker cut. Our energies of conducting compounds' boundaries have no lab check, as we found no usable measurement."}, {"for": ["IrAl", "NiAl", "RhAl", "RuAl"], "about": "DFT at 0 K in the DFT code, on the lowest form that a search with potentials found, but for any that was set aside. r²SCAN relaxed it, and PBEsol and RPBE are single points, scaled to their own bulk volumes. The boundary has the crystal's own composition. The parted faces keep the boundary's repeat, with no larger reconstruction, and may keep part of the boundary. A larger repeat or a further search may find a weaker cut. Our energies of conducting compounds' boundaries have no lab check, as we found no usable measurement."}], "members": [{"member": "CoAl"}, {"member": "IrAl", "r²SCAN": 1.328, "PBEsol": 1.31, "RPBE": 1.126}, {"member": "NiAl", "note": "The grains are distorted even in their middles (an atom's neighbours lie up to 0.15 Å from their places), so the two boundaries interact. ", "r²SCAN": 1.302, "PBEsol": 1.222, "RPBE": 1.09}, {"member": "RhAl", "r²SCAN": 1.497, "PBEsol": 1.47, "RPBE": 1.276}, {"member": "RuAl", "note": "With all its atoms free, the cleaved cell's thin grains or its second boundary changed, and r²SCAN's work of separation was 3.54 J/m². So the half of it around that boundary was held, which can leave the work a few per cent high. The grains are distorted even in their middles (an atom's neighbours lie up to 0.14 Å from their places), so the two boundaries interact. ", "r²SCAN": 1.677, "PBEsol": 1.659, "RPBE": 1.482}]}, {"quantity": "the work of separation, in J/m²", "methods_and_checks": [{"for": ["CoAl"], "about": "DFT at 0 K in the DFT code, on the lowest form that a search with potentials found, but for any that was set aside. The boundary has the crystal's own composition. The parted faces keep the boundary's repeat, with no larger reconstruction, and may keep part of the boundary. A larger repeat or a further search may find a weaker cut. Our energies of conducting compounds' boundaries have no lab check, as we found no usable measurement."}, {"for": ["IrAl", "NiAl", "RhAl", "RuAl"], "about": "DFT at 0 K in the DFT code, on the lowest form that a search with potentials found, but for any that was set aside. r²SCAN relaxed it, and PBEsol and RPBE are single points, scaled to their own bulk volumes. The boundary has the crystal's own composition. The parted faces keep the boundary's repeat, with no larger reconstruction, and may keep part of the boundary. A larger repeat or a further search may find a weaker cut. Our energies of conducting compounds' boundaries have no lab check, as we found no usable measurement."}], "members": [{"member": "CoAl"}, {"member": "IrAl", "r²SCAN": 3.14, "PBEsol": 3.27, "RPBE": 2.55}, {"member": "NiAl", "note": "The grains are distorted even in their middles (an atom's neighbours lie up to 0.15 Å from their places), so the two boundaries interact. ", "r²SCAN": 2.79, "PBEsol": 2.92, "RPBE": 2.27}, {"member": "RhAl", "r²SCAN": 2.89, "PBEsol": 3.05, "RPBE": 2.33}, {"member": "RuAl", "note": "With all its atoms free, the cleaved cell's thin grains or its second boundary changed, and r²SCAN's work of separation was 3.54 J/m². So the half of it around that boundary was held, which can leave the work a few per cent high. The grains are distorted even in their middles (an atom's neighbours lie up to 0.14 Å from their places), so the two boundaries interact. ", "r²SCAN": 3.59, "PBEsol": 3.88, "RPBE": 3.04}]}, {"quantity": "the excess volume, in Å³/Å²", "methods_and_checks": [{"for": ["CoAl"], "about": "DFT at 0 K in the DFT code, on the lowest form that a search with potentials found, but for any that was set aside. The boundary has the crystal's own composition. The parted faces keep the boundary's repeat, with no larger reconstruction, and may keep part of the boundary. A larger repeat or a further search may find a weaker cut. Our energies of conducting compounds' boundaries have no lab check, as we found no usable measurement."}, {"for": ["IrAl", "NiAl", "RhAl", "RuAl"], "about": "DFT at 0 K in the DFT code, on the lowest form that a search with potentials found, but for any that was set aside. r²SCAN relaxed it, and PBEsol and RPBE are single points, scaled to their own bulk volumes. The boundary has the crystal's own composition. The parted faces keep the boundary's repeat, with no larger reconstruction, and may keep part of the boundary. A larger repeat or a further search may find a weaker cut. Our energies of conducting compounds' boundaries have no lab check, as we found no usable measurement."}], "members": [{"member": "CoAl"}, {"member": "IrAl", "r²SCAN": 0.41}, {"member": "NiAl", "note": "The grains are distorted even in their middles (an atom's neighbours lie up to 0.15 Å from their places), so the two boundaries interact. ", "r²SCAN": 0.3}, {"member": "RhAl", "r²SCAN": 0.38}, {"member": "RuAl", "note": "With all its atoms free, the cleaved cell's thin grains or its second boundary changed, and r²SCAN's work of separation was 3.54 J/m². So the half of it around that boundary was held, which can leave the work a few per cent high. The grains are distorted even in their middles (an atom's neighbours lie up to 0.14 Å from their places), so the two boundaries interact. ", "r²SCAN": 0.28}]}]}